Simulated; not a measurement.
{"property": "binding of a point defect to a dislocation", "host": "Nb", "host_structure": "bcc", "dislocation": "1/2⟨111⟩ edge dislocation", "burgers_vector": "1/2⟨111⟩, 2.83 Å long", "line": "⟨112⟩", "glide_plane": "{110}", "defect": "Pt in place of Nb", "series": ["Substitutes for Nb, and its vacancy, at the 1/2⟨111⟩ edge dislocation in Nb, by defect", "Pt in place of Nb at the dislocations of Nb, by dislocation", "Substitutional Pt at the 1/2⟨111⟩ edge dislocation in bcc elements, by host"], "definition": "The defect's energy in the perfect crystal less that at its best place found at the core, each over the same cell without it, so that a positive value means attraction. The defect is defined by the atoms added and removed, and may take any shape.", "cell": "A periodic cell of 414 atoms, 8.0 Å long along the line, has two straight dislocations of opposite sign. Each lies 20 Å from the nearest other, and the cell was strained to cancel its mean normal stresses across the line, which leaves shear stresses of up to 0.2 GPa. One dislocation takes the defect.", "method": "Plane-wave PAW DFT in our DFT code, at 0 K, with no vibrations or spin–orbit coupling. Every run has a cutoff of 330 eV (the middle of its fade, and below the program's default for many elements) and Gaussian smearing of 0.25 eV. PBEsol relaxed the structures, at its own lattice. The values in r²SCAN and RPBE are single points on those, scaled to each one's own volume. Each supercell's energy follows our DFT code's search for lower electronic states, magnetic ones included. The reference is a perfect supercell of 216 atoms with the same length along the line. Forces are under 0.02 eV/Å, with the atoms over 11 Å across the line from the defect held, on a 1×1×2 k-mesh that is shifted by a quarter step. Half-shifted meshes of 2×2×8 and 3×3×8 in the two cells, run from the same moments with no new search, change PBEsol's binding by +0.03 eV, which is added to each method's value. They also decide between places within 0.08 eV.", "search": "At the core the learned potential PET-MAD made 47 relaxations, from unlike sites and from random leaps. DFT relaxed 6 structures: the lowest of those and some sites picked for their strain or bonding. The perfect crystal was searched likewise, with 1 in DFT.", "known_errors": "This kind of calculation narrowly missed its check against measurements. r²SCAN gave 9 of 13 bindings within a factor of 1.5 (median error 18%), while H in Al, N in Fe, O in Ta and Ag in Al were 36 to 70% too weak. Differences between like cases had 13 of 16 signs right, but a median error of 53%, where 50% was allowed. That covers only the hosts Al, Fe, Ni, Cu, Ag, Ta and W. In a test with embedded-atom potentials, this cell bound a vacancy 8% more strongly in W and 2% more strongly in Fe than a cell over twice as wide. In 5 DFT repeats, a line at least half as long again changed the binding by 0.015 eV (3%) on average. In 11 random cases, a search twice as wide and from another seed changed none by over 0.03 eV (3%). On nine bindings in Al, Cu, Mo and W, eight of them in smaller cells, r²SCAN in VASP differed by 0.012 eV (2%) on average, and by at most 0.035 eV (9%). On 27 in Al, Nb and Ta it differed by 0.029 eV (4%) on average, and most for Fe, whose moments differed too: by 0.12 eV (14%) in Ta, and by 0.23 eV in Nb, where our DFT code found no binding. In 58 tests of r²SCAN, PBEsol and RPBE on small cells, these settings gave forces within 0.5% of those at 600 eV with the default cores.", "binding_energy_eV": {"PBEsol": 0.06, "r²SCAN": 0.05, "RPBE": 0.08}, "agreement": "All find attraction. They span 0.03 eV, or 47% of their mean size.", "by_place": {"about": "PBEsol's binding at each unlike place that it relaxed, on the relaxations' mesh, plus the finer meshes' change of the best place's binding. So the other rows can be 0.1 eV off.", "columns": ["x from the core's middle (Å)", "y", "the clean site's volume (% over the crystal's)", "nearest atoms", "binding (eV)"], "rows": [[-0.1, -0.8, -3.1, "12 Nb at 2.58–3.13 Å", 0.06], [0.8, -0.8, -3.5, "12 Nb at 2.58–3.15 Å", 0.04], [-1.0, -0.8, -3.5, "12 Nb at 2.58–3.16 Å", 0.03], [13.4, 0.0, 0.1, "14 Nb at 2.83–3.27 Å", -0.04, "between the dislocations"], [-1.9, -0.8, -3.3, "12 Nb at 2.58–3.21 Å", -0.04], [0.4, 1.9, 12.2, "12 Nb at 2.70–3.34 Å", -0.52]]}, "structures_in_PBEsol": {"about": "Of the main states. Atoms are given in Å from the guest, with z along the line, and at the core y normal to {110}. The crystal's nearest neighbours are 2.83 Å apart. A Löwdin charge depends on its basis, and suits only a comparison of the two places.", "clean_core": {"atoms_unlike_the_crystal's_by_common_neighbour_analysis_in_8.02_ang_of_line": {"other": 13}}, "at_the_core": {"ang_from_the_core's_middle": 0.8, "side": "the extra half-plane's (compressed)", "clean_site's_Voronoi_volume_percent_over_the_crystal's": -3.1, "nearest_atoms": "12 Nb at 2.58–3.13 Å", "ang_off_its_site": 0.18, "host_atoms_that_moved_over_0.3_bonds": 0, "Lowdin_charge_e": 0.4, "moment_added_to_the_cell_muB": 0.0, "atoms": ["Pt 0.00 0.00 0.00", "Nb 2.56 0.31 0.09", "Nb -2.56 0.34 -0.08", "Nb -0.91 -2.21 1.35", "Nb 0.90 -2.22 -1.34", "Nb -0.84 0.15 -2.75", "Nb 0.85 0.14 2.75", "Nb 0.51 2.56 1.33", "Nb -0.55 2.57 -1.33", "Nb 1.69 0.22 -2.51", "Nb -1.68 0.24 2.52", "Nb -1.83 -2.16 -1.32", "Nb 1.82 -2.18 1.33", "Nb 2.74 2.74 -1.29", "Nb -2.76 2.76 1.30"]}, "in_the_perfect_crystal": {"nearest_atoms": "14 Nb at 2.83–3.25 Å", "ang_off_its_site": 0.0, "host_atoms_that_moved_over_0.3_bonds": 0, "Lowdin_charge_e": 0.39, "moment_added_to_the_cell_muB": 0.0, "atoms": ["Pt 0.00 0.00 0.00", "Nb 0.94 -2.31 -1.33", "Nb -0.94 2.31 1.33", "Nb 2.83 0.00 0.00", "Nb -2.83 0.00 0.00", "Nb -0.95 -2.31 1.33", "Nb 0.95 2.31 -1.33", "Nb -0.94 0.00 -2.68", "Nb 0.94 0.00 2.68", "Nb -1.88 0.00 2.64", "Nb 1.88 0.00 -2.64", "Nb -1.87 2.29 -1.33", "Nb -1.87 -2.29 -1.33", "Nb 1.87 -2.29 1.33", "Nb 1.88 2.29 1.33"]}}, "run_times": ["PBEsol relaxation of the host alone in the dipole's cell, with a search for lower electronic states, in our DFT code (414 atoms): 116 s on one H200.", "a search of a defect's sites and shapes, with the learned potential PET-MAD, 2 runs (216 to 414 atoms): 60 to 121 s each on 16 vCPUs (AMD EPYC).", "PBEsol relaxation of the defect in the dipole's cell, with a search for lower electronic states, in our DFT code, 6 runs (414 atoms): 83 to 88 s each on one H100.", "PBEsol single point of the host alone in the dipole's cell, on a finer mesh, in our DFT code (414 atoms): 38 s on one H200.", "PBEsol single point of the defect in the dipole's cell, on a finer mesh, in our DFT code, 3 runs (414 atoms): 34 to 35 s each on one H100.", "r²SCAN single point of the defect in the dipole's cell, with a search for lower electronic states, in our DFT code (414 atoms): 132 s on one H100.", "r²SCAN single point of the host alone in the dipole's cell, with a search for lower electronic states, in our DFT code (414 atoms): 129 s on one H200.", "RPBE single point of the defect in the dipole's cell, with a search for lower electronic states, in our DFT code (414 atoms): 72 s on one H100.", "RPBE single point of the host alone in the dipole's cell, with a search for lower electronic states, in our DFT code (414 atoms): 71 s on one H200.", "PBEsol relaxation of the host alone in the perfect supercell, with a search for lower electronic states, in our DFT code (216 atoms): 700 s on 16 vCPUs (AMD EPYC).", "PBEsol relaxation of the defect in the perfect supercell, with a search for lower electronic states, in our DFT code (216 atoms): 28 s on one H100.", "PBEsol single point of the host alone in the perfect supercell, on a finer mesh, in our DFT code (216 atoms): 21 s on one H100.", "PBEsol single point of the defect in the perfect supercell, on a finer mesh, in our DFT code (216 atoms): 22 s on one H100.", "r²SCAN single point of the defect in the perfect supercell, with a search for lower electronic states, in our DFT code (216 atoms): 42 s on one H100.", "r²SCAN single point of the host alone in the perfect supercell, with a search for lower electronic states, in our DFT code (216 atoms): 1,502 s on 16 vCPUs (AMD EPYC).", "RPBE single point of the defect in the perfect supercell, with a search for lower electronic states, in our DFT code (216 atoms): 26 s on one H100.", "RPBE single point of the host alone in the perfect supercell, with a search for lower electronic states, in our DFT code (216 atoms): 779 s on 16 vCPUs (AMD EPYC)."]}